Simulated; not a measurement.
{"material": "P-4m2 AlInP₂(112) [zincblende (110)] on Pmc2₁ AlInN₂(100) [wurtzite (11-20)]", "family": "junctions of semiconductors and insulators", "design": {"substrate": "AlInN2", "film": "AlInP2", "fit": 1}, "method": "One abrupt interface between two stoichiometric slabs in vacuum, at 0 K, with the film strained to the substrate. Indices are on the axes of each space group's standard setting. Each crystal was relaxed beforehand in r²SCAN+rVV10 in VASP. The learned potential PET-MAD ranked its faces and endings, and with D3 chose the arrangement, and but for magnetic metals and some other magnets set the film's thinning and inner displacements and each slab's far face, which DFT holds as they are. r²SCAN+rVV10 in our DFT code (PAW, 480 eV, dipole correction) relaxed up to 6 Å on each side of the interface, and the same atoms of each slab alone, for up to three pairs of endings. The values are those of the pair with the highest work of separation less the cost of its two cuts, which is the potential's less what the bare slabs gain in DFT. Band edges are those of the unstrained bulk crystals in HSE06, plus any spin–orbit shift from r²SCAN in VASP, lined up by the atoms' potentials in each slab's middle, and followed to the interface along any field there.", "check_against_measurements": {"summary": "The valence offsets were compared with published measurements on 103 pairs, whatever face was measured, and the conduction offsets on 40, many of them derived from measured gaps. They were 0.91 and 0.93 eV off (root mean square). Half of the valence offsets were within 0.38 eV, but 19 missed by over 1 eV, and the worst by 3.9 eV. Sorted afterwards, those with a face that is said to be made neutral by a partly filled plane, or with a warning of a field, did no better than predicting no change, and those with a gap of over 6 eV were about 1.2 eV off. The work and the dipole are unchecked. About a fifth of the library was added after this comparison: most of its magnets, ordered alloys and semimetals, every crystal of over 24 atoms, and those with Pr, Nd or a noble gas.", "properties": {"valence offset": {"bar": "missed, with a mean error in a change of 0.92 eV, against a bar of 0.35 and 1.76 for predicting no change", "least_change_taken_as_resolved": "0.95 eV"}, "conduction offset": {"bar": "missed, with a mean error in a change of 0.70 eV, against a bar of 0.35 and 1.42 for predicting no change", "least_change_taken_as_resolved": "0.95 eV"}}}, "warnings": ["Under this face, AlInN₂'s ordered cell has planes with unlike shares of In and Al, where a random alloy's are alike. So its bare levels and the values belong to this ordering and ending, and needn't be the alloy's.", "AlInN₂ is a small ordered cell, which stands for a crystal whose mixed atoms are usually disordered. Its gap and band edges may differ from a random one's by a few tenths of an eV.", "AlInP₂ is a small ordered cell, which stands for a crystal whose mixed atoms are usually disordered. Its gap and band edges may differ from a random one's by a few tenths of an eV.", "Nothing tests how far the two crystals would react in time, or whether this interface could be grown. Other faces, endings or oxygen contents can give very different values."], "substrate": {"formula": "AlInN2", "space_group": "Pmc2_1", "lattice_lengths_A": [3.288, 5.762, 5.368], "face": "(100)", "cells_in_the_ending": 1, "outer_planes_before_relaxing": "In₂N₂, Al₂N₂ at 1.6 Å", "on_the_relaxed_bare_face": "each element's outermost atom lies at a depth of 0.0 Å for N, 0.0 Å for In and 1.6 Å for Al", "hse06_gap_eV": 2.51, "r2scan_rvv10_gap_without_spin_orbit_coupling_eV": 1.75, "spin_orbit_coupling_included": true, "bare_ionisation_energy_eV": 5.72, "bare_electron_affinity_eV": 3.2}, "film": {"formula": "AlInP2", "space_group": "P-4m2", "lattice_lengths_A": [4.0, 4.0, 5.688], "face": "(112)", "cells_in_the_ending": 1, "outer_planes_before_relaxing": "AlInP₂, AlInP₂ at 2.1 Å", "on_the_relaxed_bare_face": "each element's outermost atom lies at a depth of 0.0 Å for P, 0.7 Å for In and 0.7 Å for Al", "note": "The lattice lengths are the unstrained crystal's, and the bare levels the strained film's.", "hse06_gap_eV": 2.19, "r2scan_rvv10_gap_without_spin_orbit_coupling_eV": 1.84, "spin_orbit_coupling_included": true, "bare_ionisation_energy_eV": 5.88, "bare_electron_affinity_eV": 3.7}, "fit": "2 cells of AlInP₂(112) on 3 of AlInN₂(100), with [1-10] along [010], in 92.8 Å² and 216 atoms; the film is strained by +1.9% and +0.4% in the plane and −0.8% along its normal", "values": {"valence_offset_eV": 0.64, "conduction_offset_eV": 0.31, "work_of_separation_J_per_m2": 1.53, "shortest_distance_across_A": 1.75, "interface_dipole_eV": 0.81, "alignment": "staggered (type II), with the lower conduction edge in AlInN₂ and the higher valence edge in AlInP₂"}, "standard_errors": {}, "definitions": {"valence_offset_eV": "The film's valence edge less the substrate's.", "conduction_offset_eV": "The film's conduction edge less the substrate's.", "work_of_separation_J_per_m2": "The energy to part the interface into two relaxed slabs, with the film still strained.", "shortest_distance_across_A": "The shortest distance between an atom of the substrate and one of the film.", "interface_dipole_eV": "How far joining raises the film's levels against the substrate's, from where a common vacuum level puts them."}, "search": ["the learned potential PET-MAD, with D3's dispersion, relaxed 32 placings of 2 pairs of endings, and has a work of separation of 1.57 J/m² for this one", "AlInN₂ ends, before relaxing and in one cell of its face, in In₂N₂, Al₂N₂ at 1.6 Å", "AlInP₂ ends, before relaxing and in one cell of its face, in AlInP₂, AlInP₂ at 2.1 Å", "AlInN₂'s indices are on its ordered cell's axes, and its (100) is the (11-20) face of its parent wurtzite", "AlInP₂'s indices are on its ordered cell's axes, and its (112) is the (110) face of its parent zincblende"], "other_endings": ["in the same DFT with AlInN₂ ending in Al₂N₂, In₂N₂ at 1.6 Å, which ranks 0.39 J/m² behind: valence offset +1.26 eV, conduction offset +0.93 eV, dipole +0.35 eV and work of separation 1.14 J/m², with a bare ionisation energy of 6.79 eV for AlInN₂ and P–N nearest across (its joined cell's furthest atom, of Al, moved 0.77 Å; less sure, for a field in a slab)"], "bonding": "shortest distance across 1.75 Å (P–N, the film's atom first); contacts within 1.17 times their covalent radii and 0.7 Å of both atoms' shortest: P–N 2.2 per nm² at 1.75–1.79 Å, Al–N 1.1 per nm² at 1.86 Å, In–N 2.2 per nm² at 2.23–2.27 Å, P–In 2.2 per nm² at 2.47–2.50 Å, Al–In 1.1 per nm² at 2.54 Å, In–In 1.1 per nm² at 2.65 Å", "structure": {"cell_A": [[0.0, 5.762, 0.0], [-16.105, 0.0, 0.0], [0.0, 0.0, 50.4]], "symbols": "Al Al N N In In N N Al Al N N In In N N Al Al N N In In N N Al Al N N In In N N Al Al N N In In N N Al Al N N In In N N Al Al N N In In N N Al Al N N In In N N Al Al N N In In N N Al Al N N In In N N Al Al N N In In N N Al Al N N In In N N Al Al N N In In N N Al Al N N In In N N Al Al N N In In N N Al Al N N In In N N Al Al N N In In N N Al Al N N In In N N P In Al P P In Al P P In Al P P In Al P P In Al P P In Al P P In Al P P In Al P P In Al P P In Al P P In Al P P In Al P P In Al P P In Al P P In Al P P In Al P P In Al P P In Al P", "substrate_atoms": 144, "positions_from_the_learned_potential_A": [[-7.98, 3.59, 7.44], [-10.66, 2.18, 7.44], [-6.23, 3.67, 7.12], [-8.91, 2.1, 7.12], [-10.76, 4.79, 8.71], [-8.08, 0.98, 8.71], [-8.59, 4.67, 8.83], [-5.9, 1.09, 8.83], [-8.04, 3.79, 10.47], [-10.72, 1.97, 10.47], [-6.15, 3.68, 10.42], [-8.83, 2.08, 10.42], [-10.73, 4.75, 12.08], [-8.05, 1.01, 12.08], [-8.55, 4.67, 12.08], [-5.87, 1.09, 12.08], [-8.04, 3.81, 13.72], [-10.73, 1.96, 13.72], [-6.16, 3.65, 13.72], [-8.85, 2.11, 13.72], [-10.73, 4.75, 15.37], [-8.05, 1.01, 15.37], [-8.55, 4.67, 15.37], [-5.87, 1.09, 15.37], [-8.04, 3.81, 17.01], [-10.73, 1.96, 17.01], [-6.16, 3.65, 17.01], [-8.85, 2.11, 17.01], [-10.73, 4.75, 18.65], [-8.05, 1.01, 18.65], [-8.55, 4.67, 18.65], [-5.87, 1.09, 18.65], [-8.04, 3.81, 20.3], [-10.73, 1.96, 20.3], [-6.16, 3.65, 20.3], [-8.85, 2.11, 20.3], [-10.76, 4.73, 21.98], [-8.05, 1.0, 21.95], [-8.56, 4.67, 21.94], [-5.86, 1.1, 21.96], [-8.03, 3.81, 23.56], [-10.76, 1.87, 23.37], [-6.14, 3.68, 23.59], [-8.87, 2.14, 23.54], [-10.8, 4.4, 25.32], [-8.88, 0.97, 25.32], [-8.5, 4.65, 25.18], [-5.67, 1.18, 25.29], [-2.61, 3.59, 7.44], [-5.29, 2.18, 7.44], [-0.86, 3.67, 7.12], [-3.54, 2.1, 7.12], [-5.39, 4.79, 8.71], [-2.71, 0.98, 8.71], [-3.22, 4.67, 8.83], [-0.54, 1.09, 8.83], [-2.67, 3.79, 10.47], [-5.35, 1.97, 10.47], [-0.78, 3.68, 10.42], [-3.47, 2.08, 10.42], [-5.36, 4.75, 12.08], [-2.68, 1.01, 12.08], [-3.18, 4.67, 12.08], [-0.5, 1.09, 12.08], [-2.67, 3.81, 13.72], [-5.36, 1.96, 13.72], [-0.8, 3.65, 13.72], [-3.48, 2.11, 13.72], [-5.36, 4.75, 15.37], [-2.68, 1.01, 15.37], [-3.18, 4.67, 15.37], [-0.5, 1.09, 15.37], [-2.67, 3.81, 17.01], [-5.36, 1.96, 17.01], [-0.8, 3.65, 17.01], [-3.48, 2.11, 17.01], [-5.36, 4.75, 18.65], [-2.68, 1.01, 18.65], [-3.18, 4.67, 18.65], [-0.5, 1.09, 18.65], [-2.67, 3.81, 20.3], [-5.36, 1.96, 20.3], [-0.8, 3.65, 20.3], [-3.48, 2.11, 20.3], [-5.37, 4.77, 21.92], [-2.69, 1.01, 21.94], [-3.19, 4.67, 21.94], [-0.51, 1.12, 21.98], [-2.69, 3.8, 23.55], [-5.35, 1.99, 23.56], [-0.81, 3.73, 23.61], [-3.46, 2.1, 23.6], [-5.49, 4.76, 25.29], [-2.96, 0.97, 25.34], [-3.22, 4.62, 25.2], [-0.71, 1.26, 25.26], [-13.35, 3.59, 7.44], [-16.03, 2.18, 7.44], [-11.6, 3.67, 7.12], [-14.28, 2.1, 7.12], [-0.03, 4.79, 8.71], [-13.45, 0.98, 8.71], [-13.96, 4.67, 8.83], [-11.27, 1.09, 8.83], [-13.4, 3.79, 10.47], [-16.09, 1.97, 10.47], [-11.52, 3.68, 10.42], [-14.2, 2.08, 10.42], [-16.1, 4.75, 12.08], [-13.42, 1.01, 12.08], [-13.92, 4.67, 12.08], [-11.24, 1.09, 12.08], [-13.41, 3.81, 13.72], [-16.09, 1.96, 13.72], [-11.53, 3.65, 13.72], [-14.22, 2.11, 13.72], [-16.1, 4.75, 15.37], [-13.42, 1.01, 15.37], [-13.92, 4.67, 15.37], [-11.24, 1.09, 15.37], [-13.41, 3.81, 17.01], [-16.09, 1.96, 17.01], [-11.53, 3.65, 17.01], [-14.22, 2.11, 17.01], [-16.1, 4.75, 18.65], [-13.42, 1.01, 18.65], [-13.92, 4.67, 18.65], [-11.24, 1.09, 18.65], [-13.41, 3.81, 20.3], [-16.09, 1.96, 20.3], [-11.53, 3.65, 20.3], [-14.22, 2.11, 20.3], [-0.0, 4.78, 21.9], [-13.45, 0.99, 21.94], [-13.96, 4.64, 21.96], [-11.3, 1.03, 21.8], [-13.47, 3.73, 23.58], [-0.01, 2.02, 23.58], [-11.61, 3.52, 23.54], [-14.24, 2.01, 23.71], [-0.09, 4.94, 25.17], [-13.12, 0.87, 25.22], [-14.08, 4.67, 25.19], [-11.07, 0.67, 24.73], [-12.88, 1.93, 43.28], [-15.03, 3.01, 42.6], [-10.94, 2.99, 42.56], [-9.06, 1.74, 43.13], [-10.88, 4.85, 41.12], [-12.98, 0.52, 41.14], [-8.97, 0.52, 41.09], [-7.04, 4.87, 40.93], [-8.88, 1.96, 39.15], [-11.0, 3.38, 39.02], [-15.01, 3.4, 39.02], [-13.1, 1.94, 38.99], [-14.92, 4.87, 37.15], [-8.98, 0.52, 37.06], [-13.0, 0.54, 37.06], [-11.09, 4.85, 36.98], [-12.92, 1.99, 35.16], [-15.03, 3.4, 35.08], [-11.0, 3.42, 35.07], [-9.08, 1.97, 34.99], [-10.92, 4.87, 33.17], [-13.03, 0.52, 33.09], [-9.0, 0.54, 33.08], [-7.08, 4.85, 33.0], [-8.86, 2.02, 31.3], [-11.02, 3.33, 31.21], [-15.13, 3.42, 31.1], [-13.19, 2.03, 31.1], [-15.05, 4.89, 29.19], [-8.97, 0.41, 29.4], [-13.1, 0.44, 29.38], [-11.14, 4.87, 29.25], [-12.87, 1.78, 27.53], [-7.42, 3.84, 26.98], [-11.03, 3.21, 27.55], [-9.0, 2.04, 27.53], [-4.83, 1.93, 43.28], [-6.98, 3.01, 42.6], [-2.89, 2.99, 42.56], [-1.01, 1.74, 43.13], [-2.83, 4.85, 41.12], [-4.93, 0.52, 41.14], [-0.92, 0.52, 41.09], [-15.1, 4.87, 40.93], [-0.83, 1.96, 39.15], [-2.94, 3.38, 39.02], [-6.95, 3.4, 39.02], [-5.04, 1.94, 38.99], [-6.87, 4.87, 37.15], [-0.93, 0.52, 37.06], [-4.95, 0.54, 37.06], [-3.03, 4.85, 36.98], [-4.87, 1.99, 35.16], [-6.98, 3.4, 35.08], [-2.95, 3.42, 35.07], [-1.03, 1.97, 34.99], [-2.86, 4.87, 33.17], [-4.98, 0.52, 33.09], [-0.94, 0.54, 33.08], [-15.14, 4.85, 33.0], [-0.91, 1.97, 31.09], [-2.96, 3.5, 30.98], [-6.91, 3.39, 31.1], [-5.0, 1.96, 30.87], [-6.84, 4.86, 29.23], [-0.95, 0.71, 28.86], [-5.02, 0.57, 28.87], [-3.05, 4.9, 28.74], [-5.08, 1.9, 26.71], [-14.45, 3.59, 27.1], [-2.97, 3.57, 26.72], [-0.73, 2.3, 26.67]], "relaxed_positions_A": [[-7.98, 3.59, 7.44], [-10.66, 2.18, 7.44], [-6.23, 3.67, 7.12], [-8.91, 2.1, 7.12], [-10.76, 4.79, 8.71], [-8.08, 0.98, 8.71], [-8.59, 4.67, 8.83], [-5.9, 1.09, 8.83], [-8.04, 3.79, 10.47], [-10.72, 1.97, 10.47], [-6.15, 3.68, 10.42], [-8.83, 2.08, 10.42], [-10.73, 4.75, 12.08], [-8.05, 1.01, 12.08], [-8.55, 4.67, 12.08], [-5.87, 1.09, 12.08], [-8.04, 3.81, 13.72], [-10.73, 1.96, 13.72], [-6.16, 3.65, 13.72], [-8.85, 2.11, 13.72], [-10.73, 4.75, 15.37], [-8.05, 1.01, 15.37], [-8.55, 4.67, 15.37], [-5.87, 1.09, 15.37], [-8.04, 3.81, 17.01], [-10.73, 1.96, 17.01], [-6.16, 3.65, 17.01], [-8.85, 2.11, 17.01], [-10.73, 4.75, 18.65], [-8.05, 1.01, 18.65], [-8.55, 4.67, 18.65], [-5.87, 1.09, 18.65], [-8.04, 3.81, 20.3], [-10.73, 1.96, 20.3], [-6.16, 3.65, 20.3], [-8.85, 2.11, 20.3], [-10.76, 4.73, 22.0], [-8.04, 1.01, 21.97], [-8.56, 4.68, 21.92], [-5.85, 1.12, 21.98], [-8.03, 3.84, 23.56], [-10.76, 1.88, 23.38], [-6.14, 3.71, 23.58], [-8.88, 2.16, 23.54], [-10.78, 4.41, 25.32], [-8.88, 1.01, 25.34], [-8.56, 4.69, 25.15], [-5.69, 1.27, 25.35], [-2.61, 3.59, 7.44], [-5.29, 2.18, 7.44], [-0.86, 3.67, 7.12], [-3.54, 2.1, 7.12], [-5.39, 4.79, 8.71], [-2.71, 0.98, 8.71], [-3.22, 4.67, 8.83], [-0.54, 1.09, 8.83], [-2.67, 3.79, 10.47], [-5.35, 1.97, 10.47], [-0.78, 3.68, 10.42], [-3.47, 2.08, 10.42], [-5.36, 4.75, 12.08], [-2.68, 1.01, 12.08], [-3.18, 4.67, 12.08], [-0.5, 1.09, 12.08], [-2.67, 3.81, 13.72], [-5.36, 1.96, 13.72], [-0.8, 3.65, 13.72], [-3.48, 2.11, 13.72], [-5.36, 4.75, 15.37], [-2.68, 1.01, 15.37], [-3.18, 4.67, 15.37], [-0.5, 1.09, 15.37], [-2.67, 3.81, 17.01], [-5.36, 1.96, 17.01], [-0.8, 3.65, 17.01], [-3.48, 2.11, 17.01], [-5.36, 4.75, 18.65], [-2.68, 1.01, 18.65], [-3.18, 4.67, 18.65], [-0.5, 1.09, 18.65], [-2.67, 3.81, 20.3], [-5.36, 1.96, 20.3], [-0.8, 3.65, 20.3], [-3.48, 2.11, 20.3], [-5.38, 4.77, 21.93], [-2.7, 0.99, 21.94], [-3.18, 4.65, 21.94], [-0.51, 1.11, 21.98], [-2.71, 3.75, 23.56], [-5.35, 2.02, 23.61], [-0.81, 3.7, 23.61], [-3.46, 2.05, 23.61], [-5.51, 4.8, 25.34], [-2.91, 0.88, 25.33], [-3.22, 4.54, 25.2], [-0.71, 1.23, 25.3], [-13.35, 3.59, 7.44], [-16.03, 2.18, 7.44], [-11.6, 3.67, 7.12], [-14.28, 2.1, 7.12], [-0.03, 4.79, 8.71], [-13.45, 0.98, 8.71], [-13.96, 4.67, 8.83], [-11.27, 1.09, 8.83], [-13.4, 3.79, 10.47], [-16.09, 1.97, 10.47], [-11.52, 3.68, 10.42], [-14.2, 2.08, 10.42], [-16.1, 4.75, 12.08], [-13.42, 1.01, 12.08], [-13.92, 4.67, 12.08], [-11.24, 1.09, 12.08], [-13.41, 3.81, 13.72], [-16.09, 1.96, 13.72], [-11.53, 3.65, 13.72], [-14.22, 2.11, 13.72], [-16.1, 4.75, 15.37], [-13.42, 1.01, 15.37], [-13.92, 4.67, 15.37], [-11.24, 1.09, 15.37], [-13.41, 3.81, 17.01], [-16.09, 1.96, 17.01], [-11.53, 3.65, 17.01], [-14.22, 2.11, 17.01], [-16.1, 4.75, 18.65], [-13.42, 1.01, 18.65], [-13.92, 4.67, 18.65], [-11.24, 1.09, 18.65], [-13.41, 3.81, 20.3], [-16.09, 1.96, 20.3], [-11.53, 3.65, 20.3], [-14.22, 2.11, 20.3], [-0.0, 4.76, 21.92], [-13.45, 1.0, 21.97], [-13.96, 4.64, 21.96], [-11.3, 1.03, 21.79], [-13.47, 3.73, 23.61], [-0.01, 2.0, 23.61], [-11.62, 3.52, 23.53], [-14.25, 2.0, 23.73], [-0.1, 4.91, 25.17], [-13.12, 0.86, 25.26], [-14.09, 4.66, 25.21], [-11.09, 0.69, 24.73], [-12.83, 1.96, 43.34], [-14.99, 3.04, 42.67], [-10.89, 3.02, 42.63], [-9.02, 1.76, 43.19], [-10.84, 4.87, 41.18], [-12.94, 0.55, 41.21], [-8.93, 0.55, 41.16], [-7.0, 4.89, 40.99], [-8.83, 1.99, 39.22], [-10.95, 3.4, 39.09], [-14.96, 3.43, 39.09], [-13.05, 1.96, 39.05], [-14.87, 4.89, 37.21], [-8.94, 0.55, 37.13], [-12.95, 0.56, 37.12], [-11.04, 4.88, 37.04], [-12.87, 2.01, 35.22], [-14.99, 3.43, 35.14], [-10.95, 3.44, 35.14], [-9.04, 2.0, 35.05], [-10.87, 4.89, 33.24], [-12.98, 0.55, 33.15], [-8.95, 0.56, 33.15], [-7.04, 4.88, 33.06], [-8.83, 2.05, 31.36], [-10.97, 3.36, 31.26], [-15.08, 3.44, 31.15], [-13.14, 2.05, 31.16], [-15.01, 4.9, 29.23], [-8.92, 0.45, 29.44], [-13.06, 0.46, 29.42], [-11.09, 4.89, 29.29], [-12.84, 1.79, 27.56], [-7.41, 3.9, 26.94], [-11.01, 3.25, 27.56], [-8.98, 2.07, 27.56], [-4.78, 1.96, 43.34], [-6.93, 3.04, 42.67], [-2.84, 3.02, 42.63], [-0.97, 1.76, 43.19], [-2.78, 4.87, 41.18], [-4.88, 0.55, 41.21], [-0.87, 0.55, 41.16], [-15.05, 4.89, 40.99], [-0.78, 1.99, 39.22], [-2.9, 3.4, 39.09], [-6.91, 3.43, 39.09], [-5.0, 1.96, 39.05], [-6.82, 4.89, 37.21], [-0.88, 0.55, 37.13], [-4.9, 0.56, 37.12], [-2.99, 4.88, 37.04], [-4.82, 2.01, 35.22], [-6.93, 3.43, 35.14], [-2.9, 3.44, 35.14], [-0.99, 2.0, 35.05], [-2.82, 4.89, 33.24], [-4.93, 0.55, 33.15], [-0.9, 0.56, 33.15], [-15.09, 4.88, 33.06], [-0.87, 1.99, 31.17], [-2.93, 3.52, 31.04], [-6.87, 3.42, 31.15], [-4.97, 1.97, 30.94], [-6.82, 4.86, 29.28], [-0.91, 0.72, 28.94], [-4.97, 0.55, 28.93], [-2.99, 4.91, 28.82], [-4.79, 1.77, 26.76], [-14.45, 3.58, 27.13], [-3.06, 3.56, 26.77], [-0.75, 2.3, 26.72]], "largest_force_eV_per_A": 0.062}, "run_times": ["structure search with the learned potential PET-MAD and D3 (216 atoms): 394 s on 16 vCPUs (AMD EPYC).", "r²SCAN+rVV10 potentials and edges of a bulk crystal in our DFT code, 2 runs (4 to 8 atoms): 5 s each on 16 vCPUs (AMD EPYC).", "HSE06 band edges of a bulk crystal in our DFT code, 2 runs (4 to 8 atoms): 7 to 9 s each on 16 vCPUs (AMD EPYC).", "r²SCAN+rVV10 relaxation of a slab in our DFT code, 5 runs (72 to 216 atoms): 79 to 1,644 s each on 16 vCPUs (AMD EPYC, Intel Xeon).", "r²SCAN+rVV10 single point of a slab in our DFT code, 5 runs (72 to 216 atoms): 45 to 406 s each on 16 vCPUs (AMD EPYC, Intel Xeon)."]}